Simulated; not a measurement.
{"series": "Ru clusters on TiN(111), with a full layer of F in the places of the next N", "what_changes": "the number of atoms", "about": "These values are gathered from the members' own records, and the series may have further members that aren't given here. A pair of members is compared in the methods that have both. The methods disagree on it if two put it in opposite orders, each by more than any stated margin, and it's otherwise too close to tell if one is within that margin. Signs are counted likewise. A percentage is null where the mean size is within the margin. Agreement between methods doesn't show that they're right.", "quantities": [{"quantity": "energy per atom over the bulk metal, in eV", "methods_and_checks": ["Slab DFT in our DFT code, on the lowest flat and heaped clusters that a search with learned potentials and DFT found. Each semilocal method relaxed those, and any hybrid's or VASP's values are single points. A positive binding is a gain. One that breaks or much stretches a bond of the slab counts as reacted, and is used only where no other was found, or where most clusters react. A cluster is heaped if an atom sits on top of others, or stands over 1.2 Å above one and clearly further from the slab, so an upright one counts. Any other is called flat, and can be tilted, puckered or even three-dimensional. Either may be a saddle. This method missed our own marks against measurements. In r²SCAN+rVV10, dimers' binding on metals had a median error of 47% (0.09 eV; always guessing the measured median gives 34%), too strong in 6 of 14, with the right sign in 10 of 11 changes over 0.1 eV. Lone atoms' binding, nearly all on metals, had a median error of 26% (0.53 eV; always guessing the measured median gives 15%), too strong in 21 of 26, with the right sign in 48 of 62 changes over 0.1 eV. Whether the flat cluster of six is the lower gave the observed wetting in 50 of 59 pairs, and wrongly said 'wets' in 9 and 'does not wet' in 0, while guessing that metals alone are wetted gets 50. No nitride, silica or passivated face was among these. The search can miss a form's lowest cluster, and the slab, its mesh or a sheet's cell can be too small. A search of twice the effort from another seed, on 25 random pairs whose surface mostly stays intact, ended over 0.1 eV lower for 8 of 129 structures and as much higher for 1 (by at most 1.2 eV, or 11% of that one's binding against free atoms). It found 6 forms that the first hadn't, and missed 3. With a denser mesh (and a metal one layer thicker) or a wider sheet, the binding per atom of 12 clusters of four against free atoms moved by at most 0.09 eV (2%). Heaped less flat moved by at most 0.11 eV (10% of its mean size), but for one case whose new search missed the lowest heap, by 2.0 eV."], "members": [{"member": "2 atoms", "note": "The surface reacts, and a lower structure may well have been missed.", "r²SCAN+rVV10": 3.03, "RPBE": 2.9, "PBEsol": 3.23}, {"member": "3 atoms", "note": "The surface reacts, and a lower structure may well have been missed.", "r²SCAN+rVV10": 2.69, "RPBE": 2.55, "PBEsol": 2.8}], "agreement": {"margin": 0.04, "all methods": {"on_each_member's_sign": {"agree": 2, "disagree": 0}, "on_each_pair's_order": {"agree": 1, "disagree": 0}}, "RPBE against r²SCAN+rVV10": {"on_each_member's_sign": {"agree": 2, "disagree": 0}, "on_each_pair's_order": {"agree": 1, "disagree": 0}, "mean_difference": -0.135, "mean_absolute_difference_as_percent_of_the_mean_size": 4.7, "mean_absolute_difference_in_changes_between_members_as_percent_of_their_mean_size": 2.9}, "PBEsol against r²SCAN+rVV10": {"on_each_member's_sign": {"agree": 2, "disagree": 0}, "on_each_pair's_order": {"agree": 1, "disagree": 0}, "mean_difference": 0.155, "mean_absolute_difference_as_percent_of_the_mean_size": 5.4, "mean_absolute_difference_in_changes_between_members_as_percent_of_their_mean_size": 26.5}}}]}